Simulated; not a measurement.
{"formula": "RaCm2F8", "space_group": "C2/m", "property": "magnetic ground state among collinear orders", "method": {"name": "r²SCAN", "program": "dft", "known_error": "On compounds of Ce, Yb and the actinides in our tests, it told rightly whether a magnet has a net moment or is an antiferromagnet in 29 of 41, and gave moments to 30 of 43 that have no magnetic order."}, "notes": ["The moments are spins alone, and a site's is that within a sphere whose radius is about 0.4 of its atom's shortest bond.", "The values with spin–orbit coupling rest on a further run, with no atom moved and the spins started along c. All the others leave it out.", "Nearly all the compounds of Cm and Ra from which the hull is built are copies of like elements' compounds, so a missing competing phase is likelier than usual.", "The gap of a halide in r²SCAN is typically 25 to 35% too narrow, by our tests.", "With spin–orbit coupling a gap in r²SCAN is usually too narrow, so it needn't be nearer the real one than the gap without."], "caution": "Some of these results are doubtful; see the notes after them.", "values": {"magnetic_order": "antiferromagnetic", "kind_of_order_is_decided_in_this_method": true, "net_moment_μB_per_formula_unit": 0.0, "site_moments_μB": {"Cm": [6.44, -6.44]}, "with_spin_orbit": {"sizes_of_spin_moments_μB": {"Cm": 6.26}}, "without_it_on_the_same_k_points": {"sizes_of_spin_moments_μB": {"Cm": 6.44}}, "list_of_orders": [{"order": "the ground state's order (spins opposed in all of the Cm–Cm pairs at 3.85 Å, all at 3.97 Å and all at 4.42 Å)", "energy_meV_per_magnetic_atom": -2.0}, {"order": "spins opposed in all of the Cm–Cm pairs at 3.85 Å, half at 3.97 Å and all at 4.42 Å", "energy_meV_per_magnetic_atom": -1.7}, {"order": "spins opposed in all of the Cm–Cm pairs at 3.85 Å, none at 3.97 Å and all at 4.42 Å", "energy_meV_per_magnetic_atom": -1.5}, {"order": "spins opposed in all of the Cm–Cm pairs at 3.85 Å, all at 3.97 Å and none at 4.42 Å", "energy_meV_per_magnetic_atom": -1.5}, {"order": "parallel spins", "energy_meV_per_magnetic_atom": 0}]}, "structure": {"cell": {"a": 7.254, "b": 10.93, "c": 4.417, "beta": 100.07}, "sites": [["Ra", "2a", 0, 0, 0], ["Cm", "4h", 0, 0.324, 0.5], ["F", "4g", 0, 0.2556, 0], ["F", "4i", 0.3887, 0, 0.2175], ["F", "8j", 0.1859, 0.139, 0.5597]], "relaxed_in": "r²SCAN", "starting_structure": "a guess, made by putting other elements into another crystal's structure, with its cell estimated from like compounds, by learned potentials and a fit to DFT's volumes"}, "ground_state": {"method": "r²SCAN", "program": "dft", "energy_above_hull_meV_per_atom": 8}, "notes_on_the_results": {"notes": ["By their coarse meshes of k-points, the list's energies can be several meV off.", "Spins are opposed in all of the Cm–Cm pairs at 3.85 Å and in all at 3.97 Å. The pairs that F bridges at over 140° are Cm–F–Cm at 4.42 Å (143°), all opposed.", "This is the lowest state found from 12 collinear starts. The list's distances and energies, per Cm, are from rougher runs with fewer k-points, on the structure relaxed from parallel spins. With the full k-points, and relaxed only where that promised a gain, this state lies 2.0 meV per Cm below parallel spins. Relaxing this order promised next to no gain, so its structure is the one to which the parallel start relaxed. The list leaves out further states, from −1.2 up."]}}